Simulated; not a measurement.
{"formula": "VPd3Pt4", "space_group": "C2/m", "property": "magnetic ground state among collinear orders", "method": {"name": "r²SCAN", "program": "dft", "known_error": "On metals of V to Ni other than oxides and halides in our tests, it told rightly whether a magnet has a net moment or is an antiferromagnet in 82 of 96, made strong magnets' net moments 14% too large on average, and gave moments to 13 of 22 that have no magnetic order. Its competing phases and elements may have used any of our builds. Put on one zero, their energies agreed within 0.13 meV per atom in nine of ten, but about one magnetic run in fifty ended in another state."}, "notes": ["The moments are spins alone, and a site's is that within a sphere whose radius is about 0.4 of its atom's shortest bond.", "The values with spin–orbit coupling rest on a further run, with no atom moved and the spins started along c. All the others leave it out.", "Plain r²SCAN's moments in the antiferromagnetic metals that we tested were about right where the measured ones are large, but 1 to 2 μB too high where those are about 2 μB or less. Plain r²SCAN also gives moments, small or large, to many metals that have no magnetic order."], "caution": "Some of these results are doubtful; see the notes after them.", "values": {"magnetic_order": "antiferromagnetic", "kind_of_order_is_decided_in_this_method": false, "net_moment_μB_per_formula_unit": 0.0, "site_moments_μB": {"V": [0.64, -0.64]}, "with_spin_orbit": {"sizes_of_spin_moments_μB": {"V": 0.7}}, "without_it_on_the_same_k_points": {"sizes_of_spin_moments_μB": {"V": 0.6}}, "list_of_orders": [{"order": "spins opposed in none of the V–V pairs at 3.86 Å, all at 4.78 Å and all at 7.31 Å", "energy_meV_per_magnetic_atom": -1.0}, {"order": "spins opposed in half of the V–V pairs at 3.86 Å, 3/4 at 4.78 Å and 1/4 at 7.31 Å", "energy_meV_per_magnetic_atom": -1.0}, {"order": "the ground state's order (spins opposed in all of the V–V pairs at 3.86 Å, half at 4.78 Å and half at 7.31 Å)", "energy_meV_per_magnetic_atom": -0.9}, {"order": "spins opposed in half of the V–V pairs at 3.86 Å, 3/4 at 4.78 Å and 3/4 at 7.31 Å", "energy_meV_per_magnetic_atom": -0.7}, {"order": "parallel spins (0.4 μB on V)", "energy_meV_per_magnetic_atom": 0}]}, "structure": {"cell": {"a": 8.742, "b": 3.862, "c": 7.81, "beta": 116.5}, "sites": [["V", "2a", 0, 0, 0], ["Pd", "2c", 0, 0, 0.5], ["Pd", "4i", 0.4991, 0, 0.7581], ["Pt", "4i", 0.2482, 0, 0.3697], ["Pt", "4i", 0.2539, 0, 0.8795]], "relaxed_in": "r²SCAN", "starting_structure": "a guess, made by putting other elements into another crystal's structure, and relaxing or resizing it with learned potentials"}, "ground_state": {"method": "r²SCAN", "program": "dft", "energy_above_hull_meV_per_atom": 1}, "notes_on_the_results": {"notes": ["By their coarse meshes of k-points, the list's energies can be several meV off.", "The magnetic order is undecided, since the lowest states are too close to rank with confidence. The values are for one of them. Spins are opposed in all of the V–V pairs at 3.86 Å and in half at 4.78 Å. The spins form alternating (1 1 −1) layers, 3.4 Å apart. DFT often gives a metal weak moments that the real one lacks, so this one's may not be real.", "This is the lowest state found from eight collinear starts. The list's distances and energies, per V, are from rougher runs with fewer k-points, on the structure relaxed from parallel spins. With the full k-points, and relaxed only where that promised a gain, this state lies 1.6 meV per V below parallel spins. Relaxing this order promised next to no gain, so its structure is the one to which the parallel start relaxed. The order that is lowest in the list has no final run to set against this one, so the pattern of the opposed spins is in doubt. The list leaves out further states, from 0.0 up."]}}